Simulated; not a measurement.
{"formula": "GdAg2O4", "space_group": "C2/c", "property": "effective masses", "method": {"name": "r²SCAN without spin–orbit coupling or phonons, as the bare bands' conductivity masses, averaged over each edge's carriers at 300 K", "program": "The DFT code and BoltzTraP2 26.3.1", "known_error": "We have no test on magnets or on bands as narrow as its holes', whose masses depend strongly on the functional, and whose real carriers often hop as small polarons."}, "notes": ["A carrier's mass is the harmonic mean over directions.", "The distance to the next band is the least at one k-point, among the states within 0.1 eV of the edge.", "Spin–orbit coupling on its heavy atoms can change the masses markedly.", "The moments are held in their order, which a real crystal may have lost at 300 K. Another order, even of nearly the same energy, can halve or double a heavy mass.", "The remaining notes are on the crystal's structure and ground state.", "r²SCAN can choose the wrong magnetic order, or give one to a crystal that really has none."], "caution": "Some of these results are doubtful; see the notes after them.", "values": {"electron_mass_mₑ": 2.7, "electron_masses_by_direction_mₑ": {"at 3° from c": 1.8, "at 3° from the normal to the bc plane": 3.3, "along b": 3.8}, "electron_density_of_states_mass_mₑ": 3.6, "effective_density_of_conduction_states_at_300_K_per_cm3": 1.7e+20, "distance_to_the_next_conduction_band_of_its_spin_eV": 0.0, "hole_mass_mₑ": 11, "hole_masses_by_direction_mₑ": {"at 18° from c": 5.3, "at 18° from the normal to the bc plane": 15, "along b": 49}, "hole_density_of_states_mass_mₑ": 16, "effective_density_of_valence_states_at_300_K_per_cm3": 1.6e+21, "distance_to_the_next_valence_band_of_its_spin_eV": 0.0}, "structure": {"cell": {"a": 8.245, "b": 10.126, "c": 5.911, "beta": 133.16}, "sites": [["Ag", "4a", 0, 0, 0], ["Ag", "4c", 0.25, 0.25, 0], ["Gd", "4e", 0, 0.3753, 0.25], ["O", "8f", 0.1663, 0.1832, 0.2274], ["O", "8f", 0.1882, 0.4282, 0.0812]], "relaxed_in": "r²SCAN", "starting_structure": "a guess, made by putting other elements into another crystal's structure, and relaxing or resizing it with learned potentials"}, "ground_state": {"method": "r²SCAN", "program": "dft", "energy_above_hull_meV_per_atom": 0, "magnetic_order": "antiferromagnetic", "kind_of_order_is_decided_in_this_method": false}, "notes_on_the_results": {"notes": ["Two bands of one spin meet at the valence top, to within 5 meV.", "The gap of these bands, 0.50 eV, is well under HSE06's, 1.64, so their edges may be other states than the real ones, or have other shapes.", "The magnetic cell is twice as large as the crystal's primitive cell. That folds the bands, so the next band can be the same one, brought from another wavevector.", "The remaining notes are on the crystal's structure and ground state.", "The magnetic order is undecided, since the lowest states are too close to rank with confidence.", "The gap depends on the order: in r²SCAN and on the same k-points, another state, with a net moment of 7.0 μB per formula unit, has a gap that is 0.08 eV narrower.", "Without a U, the gap in r²SCAN of a compound with moments on an open d shell can be several times too narrow."]}, "run_times": {"this_property": ["r²SCAN single point with band energies, 7 runs (28 atoms, 112 k-points, spin-polarised): from 37 s (bands at 5 k-points) to 8.3 min (bands at 320 k-points) on 16 vCPUs, summing to 21 min.", "BoltzTraP2, band interpolation and Boltzmann transport (28 atoms, 14 bands, 546 irreducible k-points): 29 s on 4 vCPUs (AMD EPYC).", "Together these used 5.8 vCPU-hours."]}}